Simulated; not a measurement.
{"formula": "TlLuSiS4", "space_group": "P2_12_12_1", "property": "orbital make-up of the electronic states", "method": {"name": "r²SCAN, with Löwdin's projections of the states", "program": "our DFT code", "known_error": "In our tests on 61 crystals, our DFT code and VASP agreed within 0.05 eV on a centre and 1 point on a share nine times in ten, but another choice of orbitals often changes a share by 10 to 60% of itself, and typically moves a centre by 0.1 eV, or by 0.3 for an early metal's d and 0.7 for a metal's p."}, "notes": ["Our DFT code projects the states on free atoms' orbitals, made orthogonal by Löwdin's method, and our own script averages over energy, so counts and shares are approximate.", "A shell's centre is the mean energy of the middle 80% of its filled states, over all its element's atoms, and its marks are the means around their 10% and 90% points. Its count includes its share of the bonds, so a formally empty shell has one too.", "Energies are from the valence-band top, and states are counted down to −12 eV, or −17 for Tl 6s, Tl 6p, Lu 5d, Si 3p and S 3p. A shell may have gaps between its marks, so its centre is a mean and needn't be a level. Weight in a distant band can pull a mark far out, and the centre too.", "The shares of the highest filled and the lowest empty state are means over any states that are degenerate with them. Those within 0.3 eV can differ, since a flatter band nearby can outweigh that state.", "The rest of the states lies in shells that aren't named, such as most elements' outer s, or in no orbital, as between the atoms. Most metals' empty p shells aren't projected on, so their neighbours' counts and shares take in part of that weight.", "The d shell of Lu is wide enough to take in part of the neighbours' states, so its weight in the filled states can be too high.", "r²SCAN puts Lu's filled 4f levels too high, so their centre is too shallow.", "These states are calculated without spin–orbit coupling, which would split Lu 4f and Tl 6p.", "The remaining notes are on the crystal's structure and ground state.", "The gap in r²SCAN is typically 20 to 30% too narrow, by our tests.", "With spin–orbit coupling a gap in r²SCAN is usually too narrow, so it needn't be nearer the real one than the gap without."], "caution": "The crystal's structure or ground state is in some doubt; see the notes after the results.", "structure": {"cell": {"a": 6.301, "b": 6.555, "c": 16.599}, "sites": [["Tl", "4a", 0.0441, 0.0028, 0.0359], ["Lu", "4a", 0.21, 0.9807, 0.7744], ["Si", "4a", 0.2094, 0.4806, 0.1645], ["S", "4a", 0.0564, 0.9808, 0.4118], ["S", "4a", 0.0656, 0.7534, 0.6426], ["S", "4a", 0.1009, 0.4204, 0.2834], ["S", "4a", 0.1019, 0.2521, 0.6532]], "relaxed_in": "r²SCAN", "starting_structure": "a guess, made by putting other elements into another crystal's structure, and relaxing or resizing it with learned potentials"}, "values": {"filled_shells": {"Tl 6s": {"electrons_per_atom": 1.9, "centre_eV": -3.74, "lower_mark_eV": -5.1, "upper_mark_eV": -1.0}, "Tl 6p": {"electrons_per_atom": 0.7, "centre_eV": null, "lower_mark_eV": null, "upper_mark_eV": -0.7}, "Lu 5d": {"electrons_per_atom": 1.8, "centre_eV": null, "lower_mark_eV": null, "upper_mark_eV": -0.7}, "Lu 4f": {"electrons_per_atom": 14.0, "centre_eV": -3.88, "lower_mark_eV": -3.9, "upper_mark_eV": -3.8}, "Si 3p": {"electrons_per_atom": 2.2, "centre_eV": null, "lower_mark_eV": null, "upper_mark_eV": -2.5}, "S 3p": {"electrons_per_atom": 4.7, "centre_eV": -1.96, "lower_mark_eV": -4.8, "upper_mark_eV": -0.4}}, "shares_within_0.3_eV_of_the_valence_band_top_percent": {"S 3p": 88, "Tl 6s": 5, "Lu 5d": 3, "Tl 6p": 1, "Lu 4f": 1, "the rest": 2}, "shares_within_0.3_eV_of_the_conduction_band_bottom_percent": {"Tl 6p": 41, "Lu 5d": 22, "S 3p": 8, "Si 3p": 4, "the rest": 26}, "shares_of_the_highest_filled_state_percent": {"S 3p": 82, "Tl 6s": 11, "Lu 5d": 3, "Lu 4f": 1, "the rest": 3}, "shares_of_the_lowest_empty_state_percent": {"Tl 6p": 53, "Lu 5d": 8, "S 3p": 6, "Si 3p": 4, "the rest": 28}}, "ground_state": {"method": "r²SCAN", "program": "our DFT code", "energy_above_hull_meV_per_atom": 0, "magnetic_order": "none"}, "notes_on_the_results": {"notes": ["Part of Tl 6p lies far down, among the s bands, which pull its lower mark down to −12.6 eV, and can pull its centre too, which comes out at −3.85 eV, so neither is given as a value.", "Part of Lu 5d lies far down, among the s bands, which pull its lower mark down to −12.2 eV, and can pull its centre too, which comes out at −3.67 eV, so neither is given as a value.", "Part of Si 3p lies far down, among the s bands, which pull its lower mark down to −12.2 eV, and can pull its centre too, which comes out at −6.59 eV, so neither is given as a value.", "The remaining notes are on the crystal's structure and ground state.", "The ground state's band edges weren't searched for again with spin–orbit coupling, so its gap with that may be too wide."]}, "run_times": {"this_property": ["Our DFT code, r²SCAN single point with density of states (28 atoms, 48 k-points, 324-point k-mesh for the density of states): 7.3 min on 16 vCPUs (Intel Xeon)."]}}